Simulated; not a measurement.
{"formula": "NaLi5At6", "space_group": "C2/m", "property": "Bader charges", "method": {"name": "r²SCAN+rVV10, with Bader's analysis of the density", "program": "our DFT code", "known_error": "In our tests on over 100 crystals, our DFT code's and VASP's mean charges of an element differed by 0.01 e in the median, and by about 0.3 e at most, in perchlorates, where our DFT code's match a calculation with all the electrons."}, "notes": ["A Bader charge is not an oxidation state: in a salt it's usually smaller, and in an alloy it also counts how the atoms share the space.", "Our own script averages the atoms' charges, and gives any maximum of the density on a bond between two like atoms of a non-metal or metalloid to those atoms.", "The values leave out spin–orbit coupling.", "The remaining notes are on the crystal's structure and ground state.", "Nearly all the compounds of At from which the hull is built are copies of like elements' compounds, so a missing competing phase is likelier than usual.", "Spin–orbit coupling, left out unless a result names it, is strong in At. In our r²SCAN tests it raised four astatides' formation energies by 0.2 eV per At atom, lowered KAtF₄'s by as much, and narrowed the astatides' gaps by up to 0.9 eV.", "The gap in r²SCAN+rVV10 is typically 20 to 30% too narrow, by our tests.", "With spin–orbit coupling a gap in r²SCAN+rVV10 is usually too narrow, so it needn't be nearer the real one than the gap without."], "values": {"mean_charges_e": {"Na": 0.85, "Li": 0.91, "At": -0.9}, "mean_basin_volumes_Å3": {"Na": 9.9, "Li": 4.4, "At": 55.4}}, "structure": {"cell": {"a": 7.646, "b": 13.25, "c": 7.637, "beta": 109.47}, "sites": [["Na", "2a", 0, 0, 0], ["Li", "2d", 0, 0.5, 0.5], ["Li", "4g", 0, 0.3319, 0], ["Li", "4h", 0, 0.1651, 0.5], ["At", "4i", 0.2573, 0, 0.7416], ["At", "8j", 0.2427, 0.3282, 0.746]], "relaxed_in": "r²SCAN+rVV10", "starting_structure": "a guess, made by putting other elements into another crystal's structure, with its cell estimated from like compounds, by learned potentials and a fit to DFT's volumes"}, "ground_state": {"method": "r²SCAN+rVV10", "program": "our DFT code", "energy_above_hull_meV_per_atom": 5, "magnetic_order": "none"}, "run_times": {"this_property": ["Our DFT code, r²SCAN+rVV10 single point with Bader charges (12 atoms, 5×5×5 k-mesh): 19 s on 16 vCPUs (Intel Xeon)."]}}